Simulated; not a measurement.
{"formula": "IrPt3Sb8", "space_group": "R-3", "property": "Bader charges", "method": {"name": "r²SCAN, with Bader's analysis of the density", "program": "our DFT code", "known_error": "In our tests on over 100 crystals, our DFT code's and VASP's mean charges of an element differed by 0.01 e in the median, and by about 0.3 e at most, in perchlorates, where our DFT code's match a calculation with all the electrons."}, "notes": ["A Bader charge is not an oxidation state: in a salt it's usually smaller, and in an alloy it also counts how the atoms share the space.", "Our own script averages the atoms' charges, and gives any maximum of the density on a bond between two like atoms of a non-metal or metalloid to those atoms.", "Electrons between the atoms, as in an electride, count as an atom's unless the density has a maximum there.", "The values leave out spin–orbit coupling."], "structure": {"cell": {"a": 9.166, "c": 11.264}, "sites": [["Ir", "3a", 0, 0, 0], ["Pt", "9e", 0.5, 0, 0], ["Sb", "6c", 0, 0, 0.3753], ["Sb", "18f", 0.0006, 0.2463, 0.8763]], "relaxed_in": "r²SCAN", "starting_structure": "a guess, made by putting other elements into another crystal's structure, and relaxing or resizing it with learned potentials"}, "values": {"mean_charges_e": {"Ir": -0.87, "Pt": -0.89, "Sb": 0.44}, "mean_basin_volumes_Å3": {"Ir": 22.1, "Pt": 22.9, "Sb": 22.8}}, "ground_state": {"method": "r²SCAN", "program": "our DFT code", "energy_above_hull_meV_per_atom": 20, "magnetic_order": "none"}, "run_times": {"this_property": ["Our DFT code, r²SCAN single point with Bader charges (12 atoms, 432 k-points): 17 s on 16 vCPUs (AMD EPYC)."]}}